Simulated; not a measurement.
{"material": "R-3m RbLaSe₂(10-14) on Pmc2₁ AlInN₂(100) [wurtzite (11-20)]", "family": "junctions of semiconductors and insulators", "design": {"substrate": "AlInN2", "film": "RbLaSe2", "fit": 1}, "method": "One abrupt interface between two stoichiometric slabs in vacuum, at 0 K, with the film strained to the substrate. Indices are on the axes of each space group's standard setting. Each crystal was relaxed beforehand in r²SCAN+rVV10 in VASP. The learned potential PET-MAD ranked its faces and endings, and with D3 chose the arrangement, and but for magnetic metals and some other magnets set the film's thinning and inner displacements and each slab's far face, which DFT holds as they are. r²SCAN+rVV10 in our DFT code (PAW, 480 eV, dipole correction) relaxed up to 6 Å on each side of the interface, and the same atoms of each slab alone, for up to three pairs of endings. The values are those of the pair with the highest work of separation less the cost of its two cuts, which is the potential's less what the bare slabs gain in DFT. Band edges are those of the unstrained bulk crystals in HSE06, plus any spin–orbit shift from r²SCAN in VASP, lined up by the atoms' potentials in each slab's middle, and followed to the interface along any field there.", "check_against_measurements": {"summary": "The valence offsets were compared with published measurements on 103 pairs, whatever face was measured, and the conduction offsets on 40, many of them derived from measured gaps. They were 0.91 and 0.93 eV off (root mean square). Half of the valence offsets were within 0.38 eV, but 19 missed by over 1 eV, and the worst by 3.9 eV. Sorted afterwards, those with a face that is said to be made neutral by a partly filled plane, or with a warning of a field, did no better than predicting no change, and those with a gap of over 6 eV were about 1.2 eV off. The work and the dipole are unchecked. About a fifth of the library was added after this comparison: most of its magnets, ordered alloys and semimetals, every crystal of over 24 atoms, and those with Pr, Nd or a noble gas.", "properties": {"valence offset": {"bar": "missed, with a mean error in a change of 0.92 eV, against a bar of 0.35 and 1.76 for predicting no change", "least_change_taken_as_resolved": "0.95 eV"}, "conduction offset": {"bar": "missed, with a mean error in a change of 0.70 eV, against a bar of 0.35 and 1.42 for predicting no change", "least_change_taken_as_resolved": "0.95 eV"}}}, "known_limit": "Our DFT code often warns that a k-mesh, which is shifted off Γ, lacks the crystal's symmetry. For 107 bulk crystals with that warning, the HSE06 gaps were within 0.1 eV of VASP's. Its effect on the slabs is untested.", "warnings": ["Under this face, AlInN₂'s ordered cell has planes with unlike shares of In and Al, where a random alloy's are alike. So its bare levels and the values belong to this ordering and ending, and needn't be the alloy's.", "AlInN₂ is a small ordered cell, which stands for a crystal whose mixed atoms are usually disordered. Its gap and band edges may differ from a random one's by a few tenths of an eV.", "Nothing tests how far the two crystals would react in time, or whether this interface could be grown. Other faces, endings or oxygen contents can give very different values."], "substrate": {"formula": "AlInN2", "space_group": "Pmc2_1", "lattice_lengths_A": [3.288, 5.762, 5.368], "face": "(100)", "cells_in_the_ending": 1, "outer_planes_before_relaxing": "In₂N₂, Al₂N₂ at 1.6 Å", "on_the_relaxed_bare_face": "each element's outermost atom lies at a depth of 0.0 Å for N, 0.0 Å for In and 1.6 Å for Al", "hse06_gap_eV": 2.51, "r2scan_rvv10_gap_without_spin_orbit_coupling_eV": 1.75, "spin_orbit_coupling_included": true, "bare_ionisation_energy_eV": 5.71, "bare_electron_affinity_eV": 3.2}, "film": {"formula": "RbLaSe2", "space_group": "R-3m", "lattice_lengths_A": [4.443, 4.443, 23.658], "face": "(10-14)", "cells_in_the_ending": 1, "outer_planes_before_relaxing": "RbLaSe, Se at 0.4 Å", "on_the_relaxed_bare_face": "each element's outermost atom lies at a depth of 0.0 Å for Se, 0.0 Å for Rb and 0.3 Å for La", "note": "The lattice lengths are the unstrained crystal's, and the bare levels the strained film's.", "hse06_gap_eV": 2.87, "r2scan_rvv10_gap_without_spin_orbit_coupling_eV": 2.58, "spin_orbit_coupling_included": true, "bare_ionisation_energy_eV": 5.03, "bare_electron_affinity_eV": 2.16}, "fit": "3 cells of RbLaSe₂(10-14) on 4 of AlInN₂(100), with [12-3-1] along [001], in 123.7 Å² and 264 atoms; the film is strained by +3.8% and −4.9% in the plane and +0.2% along its normal", "values": {"valence_offset_eV": 0.12, "conduction_offset_eV": 0.48, "work_of_separation_J_per_m2": 0.9, "shortest_distance_across_A": 2.45, "interface_dipole_eV": -0.56, "alignment": "between types I and II, as the two valence edges are nearly level"}, "standard_errors": {}, "definitions": {"valence_offset_eV": "The film's valence edge less the substrate's.", "conduction_offset_eV": "The film's conduction edge less the substrate's.", "work_of_separation_J_per_m2": "The energy to part the interface into two relaxed slabs, with the film still strained.", "shortest_distance_across_A": "The shortest distance between an atom of the substrate and one of the film.", "interface_dipole_eV": "How far joining raises the film's levels against the substrate's, from where a common vacuum level puts them."}, "search": ["the learned potential PET-MAD, with D3's dispersion, relaxed 32 placings of 2 pairs of endings, and has a work of separation of 0.88 J/m² for this one", "AlInN₂ ends, before relaxing and in one cell of its face, in In₂N₂, Al₂N₂ at 1.6 Å", "RbLaSe₂ ends, before relaxing and in one cell of its face, in RbLaSe, Se at 0.4 Å", "AlInN₂'s indices are on its ordered cell's axes, and its (100) is the (11-20) face of its parent wurtzite"], "other_endings": ["in the same DFT with AlInN₂ ending in Al₂N₂, In₂N₂ at 1.6 Å, which ranks 0.13 J/m² behind: valence offset +0.61 eV, conduction offset +0.97 eV, dipole −1.15 eV and work of separation 0.77 J/m², with a bare ionisation energy of 6.79 eV for AlInN₂ and La–N nearest across (its joined cell's furthest atom, of Al, moved 0.59 Å)"], "bonding": "shortest distance across 2.45 Å (La–N, the film's atom first); contacts within 1.17 times their covalent radii and 0.7 Å of both atoms' shortest: La–N 3.2 per nm² at 2.45–3.24 Å, Se–In 4.8 per nm² at 2.64–3.04 Å, Rb–N 1.6 per nm² at 3.20–3.38 Å, Rb–In 2.4 per nm² at 3.20–3.47 Å, La–In 0.8 per nm² at 3.24 Å", "structure": {"cell_A": [[-10.736, 0.0, 0.0], [-5.368, -11.524, 0.0], [0.0, 0.0, 50.4]], "symbols": "Al Al N N In In N N Al Al N N In In N N Al Al N N In In N N Al Al N N In In N N Al Al N N In In N N Al Al N N In In N N Al Al N N In In N N Al Al N N In In N N Al Al N N In In N N Al Al N N In In N N Al Al N N In In N N Al Al N N In In N N Al Al N N In In N N Al Al N N In In N N Al Al N N In In N N Al Al N N In In N N Al Al N N In In N N Al Al N N In In N N Al Al N N In In N N Al Al N N In In N N Al Al N N In In N N Al Al N N In In N N Al Al N N In In N N Al Al N N In In N N Se Rb La Se Se Rb La Se Se Rb La Se Se Rb La Se Se Rb La Se Se Rb La Se Se Rb La Se Se Rb La Se Se Rb La Se Se Rb La Se Se Rb La Se Se Rb La Se Se Rb La Se Se Rb La Se Se Rb La Se Se Rb La Se Se Rb La Se Se Rb La Se", "substrate_atoms": 192, "positions_from_the_learned_potential_A": [[-7.98, -2.17, 7.04], [-10.66, -3.59, 7.04], [-6.23, -2.09, 6.72], [-8.91, -3.67, 6.72], [-10.76, -0.97, 8.31], [-8.08, -4.79, 8.31], [-8.59, -1.09, 8.43], [-5.9, -4.67, 8.43], [-8.04, -1.97, 10.07], [-10.72, -3.79, 10.07], [-6.15, -2.08, 10.02], [-8.83, -3.68, 10.02], [-10.73, -1.01, 11.68], [-8.05, -4.75, 11.68], [-8.55, -1.09, 11.68], [-5.87, -4.67, 11.68], [-8.04, -1.96, 13.32], [-10.73, -3.81, 13.32], [-6.16, -2.11, 13.32], [-8.85, -3.65, 13.32], [-10.73, -1.01, 14.97], [-8.05, -4.75, 14.97], [-8.55, -1.09, 14.97], [-5.87, -4.67, 14.97], [-8.04, -1.96, 16.61], [-10.73, -3.81, 16.61], [-6.16, -2.11, 16.61], [-8.85, -3.65, 16.61], [-10.73, -1.01, 18.26], [-8.05, -4.75, 18.26], [-8.55, -1.09, 18.26], [-5.87, -4.67, 18.26], [-8.04, -1.96, 19.9], [-10.73, -3.81, 19.9], [-6.16, -2.11, 19.9], [-8.85, -3.65, 19.9], [-10.8, -0.97, 21.5], [-8.04, -4.82, 21.46], [-8.62, -1.02, 21.44], [-5.87, -4.71, 21.49], [-8.09, -1.91, 23.02], [-10.7, -3.86, 23.08], [-6.23, -2.11, 23.04], [-8.84, -3.61, 23.06], [-10.66, -0.93, 24.49], [-7.9, -4.78, 24.51], [-8.62, -0.98, 24.53], [-5.85, -4.48, 24.71], [-2.61, -2.17, 7.04], [-5.29, -3.59, 7.04], [-11.6, -2.09, 6.72], [-3.54, -3.67, 6.72], [-5.39, -0.97, 8.31], [-2.71, -4.79, 8.31], [-3.22, -1.09, 8.43], [-11.27, -4.67, 8.43], [-2.67, -1.97, 10.07], [-5.35, -3.79, 10.07], [-11.52, -2.08, 10.02], [-3.47, -3.68, 10.02], [-5.36, -1.01, 11.68], [-2.68, -4.75, 11.68], [-3.18, -1.09, 11.68], [-11.24, -4.67, 11.68], [-2.67, -1.96, 13.32], [-5.36, -3.81, 13.32], [-11.53, -2.11, 13.32], [-3.48, -3.65, 13.32], [-5.36, -1.01, 14.97], [-2.68, -4.75, 14.97], [-3.18, -1.09, 14.97], [-11.24, -4.67, 14.97], [-2.67, -1.96, 16.61], [-5.36, -3.81, 16.61], [-11.53, -2.11, 16.61], [-3.48, -3.65, 16.61], [-5.36, -1.01, 18.26], [-2.68, -4.75, 18.26], [-3.18, -1.09, 18.26], [-11.24, -4.67, 18.26], [-2.67, -1.96, 19.9], [-5.36, -3.81, 19.9], [-11.53, -2.11, 19.9], [-3.48, -3.65, 19.9], [-5.37, -0.95, 21.49], [-2.66, -4.81, 21.48], [-3.2, -1.07, 21.53], [-11.23, -4.72, 21.47], [-2.8, -2.02, 23.16], [-5.35, -3.78, 23.08], [-11.63, -2.19, 23.14], [-3.46, -3.75, 23.15], [-5.74, -1.06, 24.77], [-2.37, -4.72, 24.7], [-3.56, -1.38, 24.78], [-11.06, -4.79, 24.62], [-7.98, -7.94, 7.04], [-10.66, -9.35, 7.04], [-6.23, -7.86, 6.72], [-8.91, -9.43, 6.72], [-10.76, -6.73, 8.31], [-8.08, -10.55, 8.31], [-8.59, -6.85, 8.43], [-5.9, -10.43, 8.43], [-8.04, -7.73, 10.07], [-10.72, -9.56, 10.07], [-6.15, -7.85, 10.02], [-8.83, -9.44, 10.02], [-10.73, -6.78, 11.68], [-8.05, -10.51, 11.68], [-8.55, -6.86, 11.68], [-5.87, -10.43, 11.68], [-8.04, -7.72, 13.32], [-10.73, -9.57, 13.32], [-6.16, -7.87, 13.32], [-8.85, -9.41, 13.32], [-10.73, -6.78, 14.97], [-8.05, -10.51, 14.97], [-8.55, -6.86, 14.97], [-5.87, -10.43, 14.97], [-8.04, -7.72, 16.61], [-10.73, -9.57, 16.61], [-6.16, -7.87, 16.61], [-8.85, -9.41, 16.61], [-10.73, -6.78, 18.26], [-8.05, -10.51, 18.26], [-8.55, -6.86, 18.26], [-5.87, -10.43, 18.26], [-8.04, -7.72, 19.9], [-10.73, -9.57, 19.9], [-6.16, -7.87, 19.9], [-8.85, -9.41, 19.9], [-10.74, -6.83, 21.6], [-8.08, -10.47, 21.6], [-8.54, -6.92, 21.58], [-5.9, -10.38, 21.56], [-8.0, -7.74, 23.3], [-10.76, -9.59, 23.29], [-6.11, -7.8, 23.35], [-8.87, -9.47, 23.37], [-10.52, -6.79, 24.9], [-8.17, -10.91, 24.88], [-8.43, -6.77, 24.83], [-6.1, -10.56, 24.74], [-13.35, -7.94, 7.04], [-5.29, -9.35, 7.04], [-11.6, -7.86, 6.72], [-14.28, -9.43, 6.72], [-5.39, -6.73, 8.31], [-13.45, -10.55, 8.31], [-3.22, -6.85, 8.43], [-11.27, -10.43, 8.43], [-13.4, -7.73, 10.07], [-5.35, -9.56, 10.07], [-11.52, -7.85, 10.02], [-14.2, -9.44, 10.02], [-5.36, -6.78, 11.68], [-13.42, -10.51, 11.68], [-13.92, -6.86, 11.68], [-11.24, -10.43, 11.68], [-13.41, -7.72, 13.32], [-5.36, -9.57, 13.32], [-11.53, -7.87, 13.32], [-14.22, -9.41, 13.32], [-5.36, -6.78, 14.97], [-13.42, -10.51, 14.97], [-13.92, -6.86, 14.97], [-11.24, -10.43, 14.97], [-13.41, -7.72, 16.61], [-5.36, -9.57, 16.61], [-11.53, -7.87, 16.61], [-14.22, -9.41, 16.61], [-5.36, -6.78, 18.26], [-13.42, -10.51, 18.26], [-13.92, -6.86, 18.26], [-11.24, -10.43, 18.26], [-13.41, -7.72, 19.9], [-5.36, -9.57, 19.9], [-11.53, -7.87, 19.9], [-14.22, -9.41, 19.9], [-5.36, -6.81, 21.58], [-13.46, -10.46, 21.6], [-13.91, -6.89, 21.58], [-11.26, -10.38, 21.58], [-13.41, -7.68, 23.28], [-5.43, -9.55, 23.28], [-11.52, -7.88, 23.33], [-14.27, -9.36, 23.29], [-5.28, -6.5, 24.91], [-13.56, -10.48, 24.92], [-13.86, -6.75, 24.91], [-11.36, -10.46, 24.91], [-10.44, -5.18, 43.68], [-6.95, -6.04, 43.61], [-2.4, -4.08, 43.31], [-3.46, -6.88, 43.31], [-2.55, -4.14, 40.4], [-9.83, -5.01, 40.3], [-3.62, -6.94, 40.32], [-6.43, -5.89, 40.13], [-3.63, -6.96, 37.27], [-1.99, -3.98, 37.09], [-6.47, -5.9, 37.08], [-9.3, -4.84, 36.9], [-6.52, -5.89, 34.04], [-13.83, -6.76, 33.85], [-9.36, -4.84, 33.85], [-12.19, -3.78, 33.67], [-9.43, -4.82, 30.83], [-5.94, -5.72, 30.76], [-12.33, -3.85, 30.62], [-13.26, -6.65, 30.51], [-12.37, -3.97, 27.55], [-10.59, -0.93, 27.7], [-4.25, -2.83, 27.02], [-5.46, -5.79, 27.58], [-8.65, -9.02, 43.68], [-5.16, -9.88, 43.61], [-11.35, -7.92, 43.31], [-12.41, -10.72, 43.31], [-11.5, -7.98, 40.4], [-8.04, -8.85, 40.3], [-12.57, -10.79, 40.32], [-4.64, -9.73, 40.13], [-12.58, -10.8, 37.27], [-10.94, -7.82, 37.09], [-4.68, -9.74, 37.08], [-7.51, -8.68, 36.9], [-4.73, -9.74, 34.04], [-12.04, -10.6, 33.85], [-7.57, -8.68, 33.85], [-10.4, -7.62, 33.67], [-7.62, -8.68, 30.83], [-14.93, -9.57, 30.66], [-10.44, -7.63, 30.66], [-11.42, -10.41, 30.47], [-10.57, -7.55, 27.56], [-8.97, -4.61, 27.57], [-13.52, -6.82, 27.35], [-14.23, -9.69, 27.36], [-1.49, -1.34, 43.68], [-8.74, -2.2, 43.61], [-4.19, -0.23, 43.31], [-5.25, -3.04, 43.31], [-4.34, -0.3, 40.4], [-0.88, -1.16, 40.3], [-5.41, -3.1, 40.32], [-8.22, -2.05, 40.13], [-5.42, -3.12, 37.27], [-3.78, -0.14, 37.09], [-8.26, -2.06, 37.08], [-11.09, -1.0, 36.9], [-8.31, -2.05, 34.04], [-4.88, -2.91, 33.85], [-11.15, -1.0, 33.85], [-8.61, -11.46, 33.67], [-11.18, -1.06, 30.87], [-7.66, -1.86, 30.61], [-8.64, -11.49, 30.65], [-4.3, -2.74, 30.32], [-8.52, -11.44, 27.67], [-7.2, -8.47, 27.17], [-11.3, -10.43, 27.35], [-6.9, -1.73, 27.22]], "relaxed_positions_A": [[-7.98, -2.17, 7.04], [-10.66, -3.59, 7.04], [-6.23, -2.09, 6.72], [-8.91, -3.67, 6.72], [-10.76, -0.97, 8.31], [-8.08, -4.79, 8.31], [-8.59, -1.09, 8.43], [-5.9, -4.67, 8.43], [-8.04, -1.97, 10.07], [-10.72, -3.79, 10.07], [-6.15, -2.08, 10.02], [-8.83, -3.68, 10.02], [-10.73, -1.01, 11.68], [-8.05, -4.75, 11.68], [-8.55, -1.09, 11.68], [-5.87, -4.67, 11.68], [-8.04, -1.96, 13.32], [-10.73, -3.81, 13.32], [-6.16, -2.11, 13.32], [-8.85, -3.65, 13.32], [-10.73, -1.01, 14.97], [-8.05, -4.75, 14.97], [-8.55, -1.09, 14.97], [-5.87, -4.67, 14.97], [-8.04, -1.96, 16.61], [-10.73, -3.81, 16.61], [-6.16, -2.11, 16.61], [-8.85, -3.65, 16.61], [-10.73, -1.01, 18.26], [-8.05, -4.75, 18.26], [-8.55, -1.09, 18.26], [-5.87, -4.67, 18.26], [-8.04, -1.96, 19.9], [-10.73, -3.81, 19.9], [-6.16, -2.11, 19.9], [-8.85, -3.65, 19.9], [-10.8, -0.97, 21.51], [-8.04, -4.81, 21.48], [-8.62, -1.02, 21.43], [-5.86, -4.71, 21.49], [-8.09, -1.9, 23.02], [-10.7, -3.86, 23.09], [-6.23, -2.11, 23.04], [-8.84, -3.6, 23.07], [-10.67, -0.94, 24.51], [-7.9, -4.74, 24.55], [-8.62, -0.95, 24.51], [-5.84, -4.47, 24.71], [-2.61, -2.17, 7.04], [-5.29, -3.59, 7.04], [-11.6, -2.09, 6.72], [-3.54, -3.67, 6.72], [-5.39, -0.97, 8.31], [-2.71, -4.79, 8.31], [-3.22, -1.09, 8.43], [-11.27, -4.67, 8.43], [-2.67, -1.97, 10.07], [-5.35, -3.79, 10.07], [-11.52, -2.08, 10.02], [-3.47, -3.68, 10.02], [-5.36, -1.01, 11.68], [-2.68, -4.75, 11.68], [-3.18, -1.09, 11.68], [-11.24, -4.67, 11.68], [-2.67, -1.96, 13.32], [-5.36, -3.81, 13.32], [-11.53, -2.11, 13.32], [-3.48, -3.65, 13.32], [-5.36, -1.01, 14.97], [-2.68, -4.75, 14.97], [-3.18, -1.09, 14.97], [-11.24, -4.67, 14.97], [-2.67, -1.96, 16.61], [-5.36, -3.81, 16.61], [-11.53, -2.11, 16.61], [-3.48, -3.65, 16.61], [-5.36, -1.01, 18.26], [-2.68, -4.75, 18.26], [-3.18, -1.09, 18.26], [-11.24, -4.67, 18.26], [-2.67, -1.96, 19.9], [-5.36, -3.81, 19.9], [-11.53, -2.11, 19.9], [-3.48, -3.65, 19.9], [-5.37, -0.94, 21.5], [-2.66, -4.8, 21.49], [-3.2, -1.07, 21.53], [-11.23, -4.73, 21.47], [-2.79, -2.02, 23.17], [-5.35, -3.78, 23.09], [-11.63, -2.19, 23.15], [-3.46, -3.76, 23.16], [-5.75, -1.06, 24.77], [-2.36, -4.73, 24.71], [-3.57, -1.38, 24.79], [-11.05, -4.79, 24.62], [-7.98, -7.94, 7.04], [-10.66, -9.35, 7.04], [-6.23, -7.86, 6.72], [-8.91, -9.43, 6.72], [-10.76, -6.73, 8.31], [-8.08, -10.55, 8.31], [-8.59, -6.85, 8.43], [-5.9, -10.43, 8.43], [-8.04, -7.73, 10.07], [-10.72, -9.56, 10.07], [-6.15, -7.85, 10.02], [-8.83, -9.44, 10.02], [-10.73, -6.78, 11.68], [-8.05, -10.51, 11.68], [-8.55, -6.86, 11.68], [-5.87, -10.43, 11.68], [-8.04, -7.72, 13.32], [-10.73, -9.57, 13.32], [-6.16, -7.87, 13.32], [-8.85, -9.41, 13.32], [-10.73, -6.78, 14.97], [-8.05, -10.51, 14.97], [-8.55, -6.86, 14.97], [-5.87, -10.43, 14.97], [-8.04, -7.72, 16.61], [-10.73, -9.57, 16.61], [-6.16, -7.87, 16.61], [-8.85, -9.41, 16.61], [-10.73, -6.78, 18.26], [-8.05, -10.51, 18.26], [-8.55, -6.86, 18.26], [-5.87, -10.43, 18.26], [-8.04, -7.72, 19.9], [-10.73, -9.57, 19.9], [-6.16, -7.87, 19.9], [-8.85, -9.41, 19.9], [-10.74, -6.83, 21.61], [-8.09, -10.46, 21.62], [-8.54, -6.92, 21.58], [-5.9, -10.38, 21.56], [-8.0, -7.73, 23.3], [-10.77, -9.59, 23.3], [-6.11, -7.8, 23.37], [-8.87, -9.46, 23.39], [-10.52, -6.79, 24.92], [-8.18, -10.91, 24.89], [-8.42, -6.74, 24.82], [-6.1, -10.56, 24.73], [-13.35, -7.94, 7.04], [-5.29, -9.35, 7.04], [-11.6, -7.86, 6.72], [-14.28, -9.43, 6.72], [-5.39, -6.73, 8.31], [-13.45, -10.55, 8.31], [-3.22, -6.85, 8.43], [-11.27, -10.43, 8.43], [-13.4, -7.73, 10.07], [-5.35, -9.56, 10.07], [-11.52, -7.85, 10.02], [-14.2, -9.44, 10.02], [-5.36, -6.78, 11.68], [-13.42, -10.51, 11.68], [-13.92, -6.86, 11.68], [-11.24, -10.43, 11.68], [-13.41, -7.72, 13.32], [-5.36, -9.57, 13.32], [-11.53, -7.87, 13.32], [-14.22, -9.41, 13.32], [-5.36, -6.78, 14.97], [-13.42, -10.51, 14.97], [-13.92, -6.86, 14.97], [-11.24, -10.43, 14.97], [-13.41, -7.72, 16.61], [-5.36, -9.57, 16.61], [-11.53, -7.87, 16.61], [-14.22, -9.41, 16.61], [-5.36, -6.78, 18.26], [-13.42, -10.51, 18.26], [-13.92, -6.86, 18.26], [-11.24, -10.43, 18.26], [-13.41, -7.72, 19.9], [-5.36, -9.57, 19.9], [-11.53, -7.87, 19.9], [-14.22, -9.41, 19.9], [-5.36, -6.82, 21.6], [-13.46, -10.45, 21.61], [-13.9, -6.89, 21.58], [-11.25, -10.38, 21.59], [-13.41, -7.67, 23.29], [-5.43, -9.55, 23.28], [-11.52, -7.88, 23.34], [-14.28, -9.35, 23.29], [-5.29, -6.5, 24.93], [-13.58, -10.46, 24.94], [-13.87, -6.74, 24.92], [-11.37, -10.45, 24.92], [-10.44, -5.19, 43.71], [-6.95, -6.05, 43.65], [-2.4, -4.08, 43.35], [-3.46, -6.89, 43.35], [-2.55, -4.14, 40.44], [-9.83, -5.01, 40.34], [-3.62, -6.95, 40.36], [-6.43, -5.89, 40.17], [-3.63, -6.96, 37.31], [-1.99, -3.98, 37.12], [-6.46, -5.91, 37.12], [-9.29, -4.85, 36.94], [-6.52, -5.9, 34.08], [-13.83, -6.76, 33.89], [-9.35, -4.84, 33.89], [-12.18, -3.78, 33.7], [-9.44, -4.82, 30.86], [-5.96, -5.71, 30.78], [-12.34, -3.86, 30.65], [-13.27, -6.66, 30.53], [-12.39, -3.97, 27.56], [-10.58, -0.96, 27.71], [-4.27, -2.85, 27.03], [-5.48, -5.8, 27.61], [-8.65, -9.03, 43.71], [-5.16, -9.89, 43.65], [-11.34, -7.92, 43.35], [-12.41, -10.73, 43.35], [-11.49, -7.98, 40.44], [-8.04, -8.85, 40.34], [-12.56, -10.79, 40.36], [-4.64, -9.73, 40.17], [-12.58, -10.8, 37.31], [-10.94, -7.82, 37.12], [-4.67, -9.75, 37.12], [-7.51, -8.69, 36.94], [-4.73, -9.74, 34.08], [-12.04, -10.6, 33.89], [-7.56, -8.68, 33.89], [-10.4, -7.62, 33.7], [-7.63, -8.68, 30.85], [-14.95, -9.57, 30.68], [-10.45, -7.64, 30.69], [-11.44, -10.42, 30.49], [-10.58, -7.57, 27.57], [-8.97, -4.65, 27.59], [-13.52, -6.83, 27.36], [-14.26, -9.69, 27.37], [-1.49, -1.34, 43.71], [-8.74, -2.21, 43.65], [-4.18, -0.24, 43.35], [-5.25, -3.05, 43.35], [-4.34, -0.3, 40.44], [-0.88, -1.17, 40.34], [-5.4, -3.11, 40.36], [-8.21, -2.05, 40.17], [-5.42, -3.12, 37.31], [-3.78, -0.14, 37.12], [-8.25, -2.07, 37.12], [-11.08, -1.0, 36.94], [-8.31, -2.06, 34.08], [-4.88, -2.92, 33.89], [-11.14, -1.0, 33.89], [-8.61, -11.46, 33.7], [-11.19, -1.07, 30.9], [-7.67, -1.88, 30.63], [-8.65, -11.5, 30.68], [-4.32, -2.74, 30.31], [-8.53, -11.45, 27.68], [-7.18, -8.5, 27.19], [-11.32, -10.44, 27.37], [-6.92, -1.75, 27.21]], "largest_force_eV_per_A": 0.054}, "run_times": ["structure search with the learned potential PET-MAD and D3 (264 atoms): 724 s on 16 vCPUs (Intel Xeon).", "r²SCAN+rVV10 potentials and edges of a bulk crystal in our DFT code, 2 runs (4 to 8 atoms): 5 s each on 16 vCPUs (AMD EPYC).", "HSE06 band edges of a bulk crystal in our DFT code, 2 runs (4 to 8 atoms): 9 to 10 s each on 16 vCPUs (AMD EPYC).", "r²SCAN+rVV10 relaxation of a slab in our DFT code, 5 runs (72 to 264 atoms): 97 to 1,799 s each on 16 vCPUs (Intel Xeon).", "r²SCAN+rVV10 single point of a slab in our DFT code, 5 runs (72 to 264 atoms): 54 to 597 s each on 16 vCPUs (Intel Xeon)."]}